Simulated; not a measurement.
{"material": "I4/mmm Rb₂HgO₂(001) on P-42₁m BaS₃(100)", "family": "junctions of semiconductors and insulators", "design": {"substrate": "BaS3", "film": "Rb2HgO2", "fit": 1}, "method": "One abrupt interface between two stoichiometric slabs in vacuum, at 0 K, with the film strained to the substrate. Indices are on the axes of each space group's standard setting. Each crystal was relaxed beforehand in r²SCAN+rVV10 in VASP. The learned potential PET-MAD ranked its faces and endings, and with D3 chose the arrangement, and but for magnetic metals and some other magnets set the film's thinning and inner displacements and each slab's far face, which DFT holds as they are. r²SCAN+rVV10 in our DFT code (PAW, 480 eV, dipole correction) relaxed up to 6 Å on each side of the interface, and the same atoms of each slab alone, for up to three pairs of endings. The values are those of the pair with the highest work of separation less the cost of its two cuts, which is the potential's less what the bare slabs gain in DFT. Band edges are those of the unstrained bulk crystals in HSE06, plus any spin–orbit shift from r²SCAN in VASP, lined up by the atoms' potentials in each slab's middle, and followed to the interface along any field there.", "check_against_measurements": {"summary": "The valence offsets were compared with published measurements on 103 pairs, whatever face was measured, and the conduction offsets on 40, many of them derived from measured gaps. They were 0.91 and 0.93 eV off (root mean square). Half of the valence offsets were within 0.38 eV, but 19 missed by over 1 eV, and the worst by 3.9 eV. Sorted afterwards, those with a face that is said to be made neutral by a partly filled plane, or with a warning of a field, did no better than predicting no change, and those with a gap of over 6 eV were about 1.2 eV off. The work and the dipole are unchecked. About a fifth of the library was added after this comparison: most of its magnets, ordered alloys and semimetals, every crystal of over 24 atoms, and those with Pr, Nd or a noble gas.", "properties": {"valence offset": {"bar": "missed, with a mean error in a change of 0.92 eV, against a bar of 0.35 and 1.76 for predicting no change", "least_change_taken_as_resolved": "0.95 eV"}, "conduction offset": {"bar": "missed, with a mean error in a change of 0.70 eV, against a bar of 0.35 and 1.42 for predicting no change", "least_change_taken_as_resolved": "0.95 eV"}}}, "known_limit": "Our DFT code often warns that a k-mesh, which is shifted off Γ, lacks the crystal's symmetry. For 107 bulk crystals with that warning, the HSE06 gaps were within 0.1 eV of VASP's. Its effect on the slabs is untested.", "warnings": ["Nothing tests how far the two crystals would react in time, or whether this interface could be grown. Other faces, endings or oxygen contents can give very different values."], "substrate": {"formula": "BaS3", "space_group": "P-42_1m", "lattice_lengths_A": [6.869, 6.869, 4.164], "face": "(100)", "cells_in_the_ending": 1, "outer_planes_before_relaxing": "S, BaS at 1.2 Å, S at 2.5 Å", "on_the_relaxed_bare_face": "each element's outermost atom lies at a depth of 0.0 Å for S and 1.5 Å for Ba", "hse06_gap_eV": 2.45, "r2scan_rvv10_gap_without_spin_orbit_coupling_eV": 1.77, "spin_orbit_coupling_included": true, "bare_ionisation_energy_eV": 5.9, "bare_electron_affinity_eV": 3.44}, "film": {"formula": "Rb2HgO2", "space_group": "I4/mmm", "lattice_lengths_A": [4.087, 4.087, 14.263], "face": "(001)", "cells_in_the_ending": 1, "outer_planes_before_relaxing": "Rb, O at 0.4 Å, Hg at 2.4 Å", "on_the_relaxed_bare_face": "each element's outermost atom lies at a depth of 0.0 Å for Rb, 0.4 Å for O and 2.4 Å for Hg", "note": "The lattice lengths are the unstrained crystal's, and the bare levels the strained film's.", "hse06_gap_eV": 3.39, "r2scan_rvv10_gap_without_spin_orbit_coupling_eV": 2.46, "spin_orbit_coupling_included": true, "bare_ionisation_energy_eV": 3.78, "bare_electron_affinity_eV": 0.39}, "fit": "5 cells of Rb₂HgO₂(001) on 3 of BaS₃(100), with [010] along [001], in 85.8 Å² and 147 atoms; the film is strained by +1.9% and +0.8% in the plane and −0.5% along its normal", "values": {"valence_offset_eV": 1.44, "conduction_offset_eV": 2.38, "work_of_separation_J_per_m2": 0.17, "shortest_distance_across_A": 3.36, "interface_dipole_eV": -0.68, "alignment": "staggered (type II), with the lower conduction edge in BaS₃ and the higher valence edge in Rb₂HgO₂"}, "standard_errors": {}, "definitions": {"valence_offset_eV": "The film's valence edge less the substrate's.", "conduction_offset_eV": "The film's conduction edge less the substrate's.", "work_of_separation_J_per_m2": "The energy to part the interface into two relaxed slabs, with the film still strained.", "shortest_distance_across_A": "The shortest distance between an atom of the substrate and one of the film.", "interface_dipole_eV": "How far joining raises the film's levels against the substrate's, from where a common vacuum level puts them."}, "search": ["the learned potential PET-MAD, with D3's dispersion, relaxed 32 placings, and has a work of separation of 0.29 J/m² for this one", "BaS₃ ends, before relaxing and in one cell of its face, in S, BaS at 1.2 Å, S at 2.5 Å", "Rb₂HgO₂ ends, before relaxing and in one cell of its face, in Rb, O at 0.4 Å, Hg at 2.4 Å"], "other_endings": [], "bonding": "shortest distance across 3.36 Å (Rb–S, the film's atom first); contacts within 1.17 times their covalent radii and 0.7 Å of both atoms' shortest: Rb–S 3.5 per nm² at 3.36–3.56 Å, Rb–Ba 2.3 per nm² at 4.47–4.71 Å", "structure": {"cell_A": [[4.164, 0.0, 0.0], [0.0, 20.607, 0.0], [0.0, 0.0, 56.0]], "symbols": "S Ba S S S Ba S S S Ba S S S Ba S S S Ba S S S Ba S S S Ba S S S Ba S S S Ba S S S Ba S S S Ba S S S Ba S S S Ba S S S Ba S S S Ba S S S Ba S S S Ba S S S Ba S S Rb O Hg O Rb Rb O Hg O Rb Rb O Hg O Rb Rb O Hg O Rb Rb O Hg O Rb Rb O Hg O Rb Rb O Hg O Rb Rb O Hg O Rb Rb O Hg O Rb Rb O Hg O Rb Rb O Hg O Rb Rb O Hg O Rb Rb O Hg O Rb Rb O Hg O Rb Rb O Hg O Rb", "substrate_atoms": 72, "positions_from_the_learned_potential_A": [[2.14, 1.43, 7.17], [4.14, 3.36, 8.64], [3.26, 0.14, 8.3], [2.14, 5.71, 9.55], [1.99, 2.17, 10.71], [4.14, 20.56, 11.87], [0.86, 3.41, 11.93], [1.99, 4.67, 13.13], [2.18, 1.23, 14.1], [0.0, 3.43, 15.33], [3.3, 0.0, 15.33], [2.18, 5.64, 16.56], [1.99, 2.2, 17.53], [0.0, 0.0, 18.77], [0.86, 3.43, 18.77], [1.99, 4.67, 20.0], [2.18, 1.23, 20.97], [0.02, 3.39, 22.19], [3.31, 20.59, 22.17], [2.17, 5.59, 23.37], [2.02, 2.34, 24.6], [0.01, 20.57, 25.41], [0.9, 3.65, 25.82], [2.01, 4.96, 26.99], [2.14, 8.3, 7.17], [4.14, 10.23, 8.64], [3.26, 7.01, 8.3], [2.14, 12.58, 9.55], [1.99, 9.04, 10.71], [4.14, 6.82, 11.87], [0.86, 10.28, 11.93], [1.99, 11.53, 13.13], [2.18, 8.1, 14.1], [0.0, 10.3, 15.33], [3.3, 6.87, 15.33], [2.18, 12.51, 16.56], [1.99, 9.07, 17.53], [0.0, 6.87, 18.77], [0.86, 10.3, 18.77], [1.99, 11.53, 20.0], [2.18, 8.1, 20.97], [0.03, 10.25, 22.19], [3.31, 6.84, 22.16], [2.18, 12.46, 23.37], [2.05, 9.17, 24.56], [0.01, 6.82, 25.38], [0.94, 10.47, 25.82], [2.07, 11.81, 26.93], [2.14, 15.17, 7.17], [4.14, 17.1, 8.64], [3.26, 13.87, 8.3], [2.14, 19.45, 9.55], [1.99, 15.91, 10.71], [4.14, 13.69, 11.87], [0.86, 17.15, 11.93], [1.99, 18.4, 13.13], [2.18, 14.97, 14.1], [0.0, 17.17, 15.33], [3.3, 13.74, 15.33], [2.18, 19.38, 16.56], [1.99, 15.94, 17.53], [0.0, 13.74, 18.77], [0.86, 17.17, 18.77], [1.99, 18.4, 20.0], [2.18, 14.97, 20.97], [0.03, 17.13, 22.21], [3.31, 13.71, 22.16], [2.17, 19.34, 23.39], [2.04, 16.05, 24.59], [0.03, 13.67, 25.39], [0.93, 17.33, 25.85], [2.06, 18.69, 26.94], [0.53, 19.45, 48.83], [2.62, 0.91, 48.38], [2.61, 0.91, 46.41], [2.61, 17.39, 44.45], [0.53, 19.45, 44.06], [2.61, 0.91, 41.71], [0.53, 19.45, 41.32], [0.53, 19.45, 39.34], [0.53, 19.45, 37.35], [2.61, 0.91, 36.97], [0.53, 19.45, 34.61], [2.61, 0.91, 34.19], [2.62, 0.93, 32.21], [2.64, 17.38, 30.41], [0.51, 19.41, 29.86], [0.53, 15.33, 48.83], [2.62, 17.4, 48.38], [2.61, 17.39, 46.41], [2.61, 13.27, 44.45], [0.53, 15.33, 44.06], [2.61, 17.39, 41.71], [0.53, 15.33, 41.32], [0.53, 15.33, 39.34], [0.53, 15.33, 37.35], [2.61, 17.39, 36.97], [0.53, 15.33, 34.61], [2.61, 17.39, 34.32], [2.62, 17.38, 32.35], [2.66, 13.37, 30.28], [0.6, 15.44, 29.73], [0.53, 11.21, 48.83], [2.62, 13.27, 48.38], [2.61, 13.27, 46.41], [2.61, 9.15, 44.45], [0.53, 11.21, 44.06], [2.61, 13.27, 41.71], [0.53, 11.21, 41.32], [0.53, 11.21, 39.34], [0.53, 11.21, 37.35], [2.61, 13.27, 36.97], [0.53, 11.21, 34.61], [2.6, 13.27, 34.21], [2.62, 13.31, 32.24], [2.58, 9.09, 30.34], [0.4, 11.17, 29.73], [0.53, 7.09, 48.83], [2.62, 9.15, 48.38], [2.61, 9.15, 46.41], [2.61, 5.03, 44.45], [0.53, 7.09, 44.06], [2.61, 9.15, 41.71], [0.53, 7.09, 41.32], [0.53, 7.09, 39.34], [0.53, 7.09, 37.35], [2.61, 9.15, 36.97], [0.53, 7.09, 34.61], [2.61, 9.15, 34.26], [2.59, 9.12, 32.29], [2.66, 5.06, 30.38], [0.57, 7.04, 29.79], [0.53, 2.97, 48.83], [2.62, 5.03, 48.38], [2.61, 5.03, 46.41], [2.61, 0.91, 44.45], [0.53, 2.97, 44.06], [2.61, 5.03, 41.71], [0.53, 2.97, 41.32], [0.53, 2.97, 39.34], [0.53, 2.97, 37.35], [2.61, 5.03, 36.97], [0.53, 2.97, 34.61], [2.61, 5.02, 34.29], [2.63, 5.03, 32.32], [2.65, 0.94, 30.25], [0.55, 3.06, 29.62]], "relaxed_positions_A": [[2.14, 1.43, 7.17], [4.14, 3.36, 8.64], [3.26, 0.14, 8.3], [2.14, 5.71, 9.55], [1.99, 2.17, 10.71], [4.14, 20.56, 11.87], [0.86, 3.41, 11.93], [1.99, 4.67, 13.13], [2.18, 1.23, 14.1], [0.0, 3.43, 15.33], [3.3, 0.0, 15.33], [2.18, 5.64, 16.56], [1.99, 2.2, 17.53], [0.0, 0.0, 18.77], [0.86, 3.43, 18.77], [1.99, 4.67, 20.0], [2.18, 1.23, 20.97], [0.01, 3.4, 22.23], [3.31, 20.6, 22.18], [2.18, 5.61, 23.41], [2.01, 2.32, 24.55], [0.01, 20.57, 25.48], [0.88, 3.61, 25.8], [2.01, 4.87, 27.0], [2.14, 8.3, 7.17], [4.14, 10.23, 8.64], [3.26, 7.01, 8.3], [2.14, 12.58, 9.55], [1.99, 9.04, 10.71], [4.14, 6.82, 11.87], [0.86, 10.28, 11.93], [1.99, 11.53, 13.13], [2.18, 8.1, 14.1], [0.0, 10.3, 15.33], [3.3, 6.87, 15.33], [2.18, 12.51, 16.56], [1.99, 9.07, 17.53], [0.0, 6.87, 18.77], [0.86, 10.3, 18.77], [1.99, 11.53, 20.0], [2.18, 8.1, 20.97], [0.03, 10.26, 22.24], [3.3, 6.85, 22.18], [2.19, 12.48, 23.41], [2.03, 9.15, 24.54], [0.02, 6.8, 25.46], [0.93, 10.45, 25.79], [2.06, 11.75, 26.93], [2.14, 15.17, 7.17], [4.14, 17.1, 8.64], [3.26, 13.87, 8.3], [2.14, 19.45, 9.55], [1.99, 15.91, 10.71], [4.14, 13.69, 11.87], [0.86, 17.15, 11.93], [1.99, 18.4, 13.13], [2.18, 14.97, 14.1], [0.0, 17.17, 15.33], [3.3, 13.74, 15.33], [2.18, 19.38, 16.56], [1.99, 15.94, 17.53], [0.0, 13.74, 18.77], [0.86, 17.17, 18.77], [1.99, 18.4, 20.0], [2.18, 14.97, 20.97], [0.02, 17.14, 22.25], [3.31, 13.72, 22.17], [2.18, 19.36, 23.42], [2.02, 16.03, 24.56], [0.03, 13.66, 25.47], [0.9, 17.32, 25.8], [2.04, 18.63, 26.93], [0.53, 19.46, 48.78], [2.62, 0.92, 48.33], [2.62, 0.91, 46.36], [2.61, 17.4, 44.39], [0.53, 19.46, 44.01], [2.61, 0.91, 41.65], [0.53, 19.46, 41.26], [0.53, 19.46, 39.28], [0.53, 19.46, 37.3], [2.61, 0.91, 36.91], [0.53, 19.46, 34.56], [2.61, 0.92, 34.09], [2.62, 0.93, 32.12], [2.64, 17.38, 30.33], [0.52, 19.4, 29.91], [0.53, 15.34, 48.78], [2.62, 17.4, 48.33], [2.62, 17.4, 46.36], [2.61, 13.27, 44.39], [0.53, 15.34, 44.01], [2.61, 17.4, 41.65], [0.53, 15.34, 41.26], [0.53, 15.34, 39.28], [0.53, 15.34, 37.3], [2.61, 17.4, 36.91], [0.53, 15.34, 34.56], [2.61, 17.39, 34.25], [2.63, 17.38, 32.29], [2.63, 13.36, 30.17], [0.57, 15.43, 29.81], [0.53, 11.22, 48.78], [2.62, 13.28, 48.33], [2.62, 13.28, 46.36], [2.61, 9.15, 44.39], [0.53, 11.21, 44.01], [2.61, 13.27, 41.65], [0.53, 11.21, 41.26], [0.53, 11.21, 39.28], [0.53, 11.21, 37.3], [2.61, 13.27, 36.91], [0.53, 11.21, 34.56], [2.61, 13.27, 34.11], [2.62, 13.32, 32.14], [2.59, 9.08, 30.25], [0.44, 11.17, 29.82], [0.53, 7.1, 48.78], [2.62, 9.16, 48.33], [2.62, 9.16, 46.36], [2.61, 5.03, 44.39], [0.53, 7.09, 44.01], [2.61, 9.15, 41.65], [0.53, 7.09, 41.26], [0.53, 7.09, 39.28], [0.53, 7.09, 37.3], [2.61, 9.15, 36.91], [0.53, 7.09, 34.56], [2.61, 9.15, 34.18], [2.6, 9.12, 32.22], [2.66, 5.06, 30.29], [0.57, 7.05, 29.89], [0.53, 2.97, 48.78], [2.62, 5.04, 48.33], [2.62, 5.03, 46.36], [2.61, 0.91, 44.39], [0.53, 2.97, 44.01], [2.61, 5.03, 41.65], [0.53, 2.97, 41.26], [0.53, 2.97, 39.28], [0.53, 2.97, 37.3], [2.61, 5.03, 36.91], [0.53, 2.97, 34.56], [2.61, 5.03, 34.21], [2.63, 5.04, 32.25], [2.63, 0.94, 30.15], [0.55, 3.06, 29.69]], "largest_force_eV_per_A": 0.018}, "run_times": ["structure search with the learned potential PET-MAD and D3 (147 atoms): 168 s on 16 vCPUs (AMD EPYC).", "r²SCAN+rVV10 potentials and edges of a bulk crystal in our DFT code, 2 runs (5 to 8 atoms): 5 to 10 s each on 16 vCPUs (AMD EPYC, Intel Xeon).", "HSE06 band edges of a bulk crystal in our DFT code, 2 runs (5 to 8 atoms): 8 to 15 s each on 16 vCPUs (AMD EPYC, Intel Xeon).", "r²SCAN+rVV10 relaxation of a slab in our DFT code, 3 runs (72 to 147 atoms): 115 to 931 s each on 16 vCPUs (Intel Xeon).", "r²SCAN+rVV10 single point of a slab in our DFT code, 3 runs (72 to 147 atoms): 95 to 501 s each on 16 vCPUs (Intel Xeon)."]}